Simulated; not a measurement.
{"material": "R-3m CuAlO₂(01-12) on P-3m1 CaMg₂Bi₂(0001)", "family": "junctions of semiconductors and insulators", "design": {"substrate": "CaMg2Bi2", "film": "CuAlO2", "fit": 1}, "method": "One abrupt interface between two stoichiometric slabs in vacuum, at 0 K, with the film strained to the substrate. Indices are on the axes of each space group's standard setting. Each crystal was relaxed beforehand in r²SCAN+rVV10 in VASP. The learned potential PET-MAD ranked its faces and endings, and with D3 chose the arrangement, and but for magnetic metals and some other magnets set the film's thinning and inner displacements and each slab's far face, which DFT holds as they are. r²SCAN+rVV10 in our DFT code (PAW, 480 eV, dipole correction) relaxed up to 6 Å on each side of the interface, and the same atoms of each slab alone, for up to three pairs of endings. The values are those of the pair with the highest work of separation less the cost of its two cuts, which is the potential's less what the bare slabs gain in DFT. Band edges are those of the unstrained bulk crystals in HSE06, plus any spin–orbit shift, lined up by the atoms' potentials in each slab's middle, and followed to the interface along any field there. The spin–orbit shifts of CaMg₂Bi₂ are HSE06's own, on that build. They're how far the whole zone's edges move, against the mean potential, when the coupling is turned on. The spin–orbit shifts of CuAlO₂ are from r²SCAN in VASP.", "check_against_measurements": {"summary": "The valence offsets were compared with published measurements on 103 pairs, whatever face was measured, and the conduction offsets on 40, many of them derived from measured gaps. They were 0.91 and 0.93 eV off (root mean square). Half of the valence offsets were within 0.38 eV, but 19 missed by over 1 eV, and the worst by 3.9 eV. Sorted afterwards, those with a face that is said to be made neutral by a partly filled plane, or with a warning of a field, did no better than predicting no change, and those with a gap of over 6 eV were about 1.2 eV off. The work and the dipole are unchecked. About a fifth of the library was added after this comparison: most of its magnets, ordered alloys and semimetals, every crystal of over 24 atoms, and those with Pr, Nd or a noble gas.", "properties": {"valence offset": {"bar": "missed, with a mean error in a change of 0.92 eV, against a bar of 0.35 and 1.76 for predicting no change", "least_change_taken_as_resolved": "0.95 eV"}, "conduction offset": {"bar": "missed, with a mean error in a change of 0.70 eV, against a bar of 0.35 and 1.42 for predicting no change", "least_change_taken_as_resolved": "0.95 eV"}}}, "known_limit": "Our DFT code often warns that a k-mesh, which is shifted off Γ, lacks the crystal's symmetry. For 107 bulk crystals with that warning, the HSE06 gaps were within 0.1 eV of VASP's. Its effect on the slabs is untested.", "warnings": ["Nothing tests how far the two crystals would react in time, or whether this interface could be grown. Other faces, endings or oxygen contents can give very different values."], "caution": "Some of these results are doubtful; see the notes after them.", "substrate": {"formula": "CaMg2Bi2", "space_group": "P-3m1", "lattice_lengths_A": [4.734, 4.734, 7.651], "face": "(0001)", "cells_in_the_ending": 1, "outer_planes_before_relaxing": "Mg, Bi at 1.0 Å, Ca at 2.8 Å", "on_the_relaxed_bare_face": "each element's outermost atom lies at a depth of 0.0 Å for Mg, 0.6 Å for Bi and 2.6 Å for Ca", "hse06_gap_eV": 0.5, "r2scan_rvv10_gap_without_spin_orbit_coupling_eV": 1.05, "spin_orbit_coupling_included": true, "bare_ionisation_energy_eV": 3.22, "bare_electron_affinity_eV": 2.72}, "film": {"formula": "CuAlO2", "space_group": "R-3m", "lattice_lengths_A": [2.834, 2.834, 16.945], "face": "(01-12)", "cells_in_the_ending": 1, "outer_planes_before_relaxing": "O, CuAl at 0.5 Å, O at 1.0 Å, O at 2.4 Å", "on_the_relaxed_bare_face": "each element's outermost atom lies at a depth of 0.0 Å for O, 0.6 Å for Cu and 0.6 Å for Al", "note": "The lattice lengths are the unstrained crystal's, and the bare levels the strained film's.", "hse06_gap_eV": 3.49, "r2scan_rvv10_gap_without_spin_orbit_coupling_eV": 2.24, "spin_orbit_coupling_included": true, "bare_ionisation_energy_eV": 6.18, "bare_electron_affinity_eV": 2.69}, "fit": "6 cells of CuAlO₂(01-12) on 5 of CaMg₂Bi₂(0001), with [4-1-3-1] along [1-100], in 97.0 Å² and 267 atoms; the film is strained by +1.2% and −4.1% in the plane and +1.5% along its normal", "values": {"valence_offset_eV": -3.1, "conduction_offset_eV": -0.11, "work_of_separation_J_per_m2": 0.77, "shortest_distance_across_A": 2.05, "interface_dipole_eV": -0.14, "alignment": "between types I and II, as the two conduction edges are nearly level"}, "standard_errors": {}, "definitions": {"valence_offset_eV": "The film's valence edge less the substrate's.", "conduction_offset_eV": "The film's conduction edge less the substrate's.", "work_of_separation_J_per_m2": "The energy to part the interface into two relaxed slabs, with the film still strained.", "shortest_distance_across_A": "The shortest distance between an atom of the substrate and one of the film.", "interface_dipole_eV": "How far joining raises the film's levels against the substrate's, from where a common vacuum level puts them."}, "search": ["the learned potential PET-MAD, with D3's dispersion, relaxed 32 placings, and has a work of separation of 0.74 J/m² for this one", "CaMg₂Bi₂ ends, before relaxing and in one cell of its face, in Mg, Bi at 1.0 Å, Ca at 2.8 Å", "CuAlO₂ ends, before relaxing and in one cell of its face, in O, CuAl at 0.5 Å, O at 1.0 Å, O at 2.4 Å"], "other_endings": [], "bonding": "shortest distance across 2.05 Å (O–Mg, the film's atom first); contacts within 1.17 times their covalent radii and 0.7 Å of both atoms' shortest: O–Mg 5.2 per nm² at 2.05–2.41 Å, Cu–Bi 2.1 per nm² at 2.59–3.05 Å, Cu–Mg 1.0 per nm² at 2.66 Å", "structure": {"cell_A": [[0.0, 8.2, 0.0], [-11.835, -4.1, 0.0], [0.0, 0.0, 53.76]], "symbols": "Mg Bi Ca Bi Mg Mg Bi Ca Bi Mg Mg Bi Ca Bi Mg Mg Bi Ca Bi Mg Mg Bi Ca Bi Mg Mg Bi Ca Bi Mg Mg Bi Ca Bi Mg Mg Bi Ca Bi Mg Mg Bi Ca Bi Mg Mg Bi Ca Bi Mg Mg Bi Ca Bi Mg Mg Bi Ca Bi Mg Mg Bi Ca Bi Mg Mg Bi Ca Bi Mg Mg Bi Ca Bi Mg O Cu Al O O Cu Al O O Cu Al O O Cu Al O O Cu Al O O Cu Al O O Cu Al O O Cu Al O O Cu Al O O Cu Al O O Cu Al O O Cu Al O O Cu Al O O Cu Al O O Cu Al O O Cu Al O O Cu Al O O Cu Al O O Cu Al O O Cu Al O O Cu Al O O Cu Al O O Cu Al O O Cu Al O O Cu Al O O Cu Al O O Cu Al O O Cu Al O O Cu Al O O Cu Al O O Cu Al O O Cu Al O O Cu Al O O Cu Al O O Cu Al O O Cu Al O O Cu Al O O Cu Al O O Cu Al O O Cu Al O O Cu Al O O Cu Al O O Cu Al O O Cu Al O O Cu Al O O Cu Al O O Cu Al O O Cu Al O", "substrate_atoms": 75, "positions_from_the_learned_potential_A": [[-7.1, 1.37, 6.56], [-9.47, 2.74, 7.18], [-9.46, 0.0, 9.15], [-7.1, 1.37, 11.01], [-9.47, 2.73, 12.0], [-7.1, 1.37, 13.97], [-9.47, 2.73, 14.96], [-9.47, -0.0, 16.81], [-7.1, 1.37, 18.66], [-9.47, 2.73, 19.65], [-7.1, 1.37, 21.62], [-9.43, 2.72, 22.63], [-9.33, -0.04, 24.63], [-7.03, 1.34, 26.82], [-9.82, 2.26, 27.48], [-2.37, 1.37, 6.56], [-4.73, 2.74, 7.18], [-4.73, 0.0, 9.15], [-2.37, 1.37, 11.01], [-4.73, 2.73, 12.0], [-2.37, 1.37, 13.97], [-4.73, 2.73, 14.96], [-4.73, -0.0, 16.81], [-2.37, 1.37, 18.66], [-4.73, 2.73, 19.65], [-2.37, 1.37, 21.62], [-4.78, 2.73, 22.59], [-4.88, 0.01, 24.54], [-2.45, 1.46, 25.84], [-4.37, 2.97, 27.42], [-4.74, 5.47, 6.56], [-7.1, -1.36, 7.18], [-7.1, 4.1, 9.15], [-4.73, 5.47, 11.01], [-7.1, -1.37, 12.0], [-4.73, 5.47, 13.97], [-7.1, -1.37, 14.96], [-7.1, 4.1, 16.81], [-4.73, 5.47, 18.66], [-7.1, -1.37, 19.65], [-4.73, 5.47, 21.62], [-7.11, -1.4, 22.64], [-7.07, 4.01, 24.75], [-4.5, 5.66, 26.44], [-7.05, -1.57, 27.35], [-9.47, -2.73, 6.56], [-11.83, -1.36, 7.18], [-11.83, 4.1, 9.15], [-9.47, -2.73, 11.01], [-11.84, -1.37, 12.0], [-9.47, -2.73, 13.97], [-11.84, -1.37, 14.96], [0.0, 0.0, 16.81], [-9.47, -2.73, 18.66], [-11.84, -1.37, 19.65], [-9.47, -2.73, 21.62], [-11.81, -1.36, 22.6], [-11.74, 4.08, 24.39], [-9.58, -2.99, 26.77], [-0.14, 2.65, 26.73], [-0.0, 5.47, 6.56], [-2.37, 6.84, 7.18], [-2.36, 4.1, 9.15], [-11.84, 1.37, 11.01], [-2.37, 6.83, 12.0], [-11.84, 1.37, 13.97], [-2.37, 6.83, 14.96], [-2.37, 4.1, 16.81], [-11.84, 1.37, 18.66], [-2.37, 6.83, 19.65], [-11.84, 1.37, 21.62], [-2.38, 6.87, 22.56], [-2.49, 4.19, 24.32], [-0.13, 5.37, 26.01], [-2.04, 7.21, 27.09], [-10.89, 0.21, 47.2], [-0.25, 3.04, 46.64], [-9.25, -0.17, 46.56], [-9.34, 1.73, 46.13], [-9.49, -0.39, 44.74], [-10.67, -1.67, 44.2], [-9.67, 1.42, 44.23], [-7.9, 1.15, 43.66], [-10.05, 1.05, 42.39], [-11.23, -0.23, 41.83], [-8.28, 0.79, 41.83], [-0.57, 2.6, 41.28], [-8.62, 0.49, 39.99], [-9.79, -0.78, 39.44], [-0.91, 2.3, 39.44], [-10.97, -2.05, 38.89], [-9.14, 2.0, 37.59], [-10.32, 0.72, 37.04], [-11.3, -2.35, 37.04], [-11.49, -0.55, 36.49], [-11.64, -2.65, 35.2], [-8.87, 0.17, 34.65], [-11.83, -0.85, 34.65], [-10.06, -1.11, 34.06], [-0.38, 2.89, 32.79], [-9.44, 1.61, 32.29], [-10.44, -1.49, 32.23], [-10.63, 0.33, 31.71], [-10.86, -1.84, 30.33], [-0.2, 0.98, 29.6], [-10.88, 0.06, 29.91], [-9.27, -0.31, 29.24], [-4.97, 2.26, 47.2], [-6.17, 0.99, 46.64], [-3.33, 1.88, 46.56], [-3.42, 3.78, 46.13], [-3.57, 1.66, 44.74], [-4.76, 0.38, 44.2], [-3.75, 3.47, 44.23], [-1.99, 3.2, 43.66], [-4.14, 3.1, 42.39], [-5.32, 1.82, 41.83], [-2.36, 2.84, 41.83], [-6.49, 0.55, 41.28], [-2.7, 2.54, 39.99], [-3.87, 1.27, 39.44], [-6.83, 0.25, 39.44], [-5.05, -0.0, 38.89], [-3.23, 4.05, 37.59], [-4.4, 2.77, 37.04], [-5.39, -0.3, 37.04], [-5.58, 1.5, 36.49], [-5.73, -0.6, 35.2], [-2.95, 2.22, 34.65], [-5.91, 1.2, 34.65], [-4.13, 0.94, 34.08], [-6.3, 0.82, 32.81], [-3.52, 3.65, 32.27], [-4.52, 0.57, 32.28], [-4.71, 2.37, 31.75], [-4.87, 0.22, 30.41], [-6.05, -1.11, 29.96], [-5.07, 2.05, 29.99], [-3.42, 1.77, 29.23], [-1.03, 6.36, 47.2], [-2.22, 5.09, 46.64], [-11.22, 1.88, 46.56], [-11.31, 3.78, 46.13], [-11.46, 1.66, 44.74], [-0.81, 4.48, 44.2], [-11.64, 3.47, 44.23], [-9.88, 3.2, 43.66], [-0.19, 7.2, 42.39], [-1.37, 5.92, 41.83], [-10.25, 2.84, 41.83], [-2.55, 4.65, 41.28], [-10.59, 2.54, 39.99], [-11.76, 1.27, 39.44], [-2.89, 4.35, 39.44], [-1.1, 4.1, 38.89], [-11.12, 4.05, 37.59], [-0.45, 6.87, 37.04], [-1.44, 3.8, 37.04], [-1.63, 5.6, 36.49], [-1.78, 3.5, 35.2], [-10.84, 2.22, 34.65], [-1.97, 5.3, 34.65], [-0.19, 5.04, 34.07], [-2.34, 4.94, 32.79], [-11.41, 3.65, 32.27], [-0.57, 4.67, 32.25], [-0.76, 6.48, 31.68], [-0.91, 4.35, 30.28], [-2.14, 3.02, 29.78], [-1.03, 6.2, 29.88], [-11.12, 1.81, 29.29], [-6.95, 4.31, 47.2], [-8.14, 3.04, 46.64], [-5.3, 3.93, 46.56], [-5.4, 5.83, 46.13], [-5.55, 3.71, 44.74], [-6.73, 2.43, 44.2], [-5.73, 5.52, 44.23], [-3.96, 5.25, 43.66], [-6.11, 5.15, 42.39], [-7.29, 3.87, 41.83], [-4.33, 4.89, 41.83], [-8.46, 2.6, 41.28], [-4.67, 4.59, 39.99], [-5.84, 3.32, 39.44], [-8.8, 2.3, 39.44], [-7.02, 2.05, 38.89], [-5.2, 6.1, 37.59], [-6.37, 4.82, 37.04], [-7.36, 1.75, 37.04], [-7.55, 3.55, 36.49], [-7.7, 1.45, 35.2], [-4.93, 4.27, 34.65], [-7.89, 3.25, 34.65], [-6.11, 2.99, 34.08], [-8.27, 2.9, 32.81], [-5.48, 5.71, 32.28], [-6.51, 2.62, 32.28], [-6.65, 4.43, 31.71], [-6.86, 2.29, 30.43], [-7.98, 1.01, 29.58], [-6.93, 4.14, 29.91], [-5.29, 3.7, 29.21], [-3.0, 0.21, 47.2], [-4.19, -1.06, 46.64], [-1.36, -0.17, 46.56], [-1.45, 1.73, 46.13], [-1.6, -0.39, 44.74], [-2.78, 6.53, 44.2], [-1.78, 1.42, 44.23], [-0.01, 1.15, 43.66], [-2.16, 1.05, 42.39], [-3.34, -0.23, 41.83], [-0.39, 0.79, 41.83], [-4.52, -1.5, 41.28], [-0.73, 0.49, 39.99], [-1.9, 7.42, 39.44], [-4.86, 6.4, 39.44], [-3.07, 6.15, 38.89], [-1.25, 2.0, 37.59], [-2.43, 0.72, 37.04], [-3.41, 5.85, 37.04], [-3.6, -0.55, 36.49], [-3.75, 5.55, 35.2], [-0.98, 0.17, 34.65], [-3.94, -0.85, 34.65], [-2.16, 7.09, 34.06], [-4.31, -1.21, 32.81], [-1.55, 1.61, 32.25], [-2.55, 6.72, 32.24], [-2.71, 0.33, 31.68], [-2.9, 6.39, 30.35], [-4.08, 5.12, 29.62], [-3.05, 0.06, 29.9], [-1.45, -0.39, 29.04], [-8.92, -1.84, 47.2], [-10.11, -3.11, 46.64], [-7.28, -2.22, 46.56], [-7.37, -0.32, 46.13], [-7.52, -2.44, 44.74], [-8.7, 4.48, 44.2], [-7.7, -0.63, 44.23], [-5.93, -0.9, 43.66], [-8.08, -1.0, 42.39], [-9.26, -2.28, 41.83], [-6.3, -1.26, 41.83], [-10.44, -3.55, 41.28], [-6.64, -1.56, 39.99], [-7.82, 5.37, 39.44], [-10.78, 4.35, 39.44], [-8.99, 4.1, 38.89], [-7.17, -0.05, 37.59], [-8.34, -1.33, 37.04], [-9.33, 3.8, 37.04], [-9.52, -2.6, 36.49], [-9.67, 3.5, 35.2], [-6.9, -1.88, 34.65], [-9.86, -2.9, 34.65], [-8.08, 5.05, 34.07], [-10.23, -3.26, 32.8], [-7.49, -0.45, 32.24], [-8.45, 4.71, 32.24], [-8.67, -1.72, 31.64], [-8.76, 4.34, 30.38], [-10.0, 3.06, 30.03], [-9.03, -2.05, 29.76], [-7.22, -2.34, 29.24]], "relaxed_positions_A": [[-7.1, 1.37, 6.56], [-9.47, 2.74, 7.18], [-9.46, 0.0, 9.15], [-7.1, 1.37, 11.01], [-9.47, 2.73, 12.0], [-7.1, 1.37, 13.97], [-9.47, 2.73, 14.96], [-9.47, 0.0, 16.81], [-7.1, 1.37, 18.66], [-9.47, 2.73, 19.65], [-7.1, 1.37, 21.62], [-9.45, 2.71, 22.65], [-9.4, -0.03, 24.58], [-7.05, 1.36, 26.79], [-9.81, 2.26, 27.51], [-2.37, 1.37, 6.56], [-4.73, 2.74, 7.18], [-4.73, 0.0, 9.15], [-2.37, 1.37, 11.01], [-4.73, 2.73, 12.0], [-2.37, 1.37, 13.97], [-4.73, 2.73, 14.96], [-4.73, 0.0, 16.81], [-2.37, 1.37, 18.66], [-4.73, 2.73, 19.65], [-2.37, 1.37, 21.62], [-4.79, 2.75, 22.61], [-4.87, 0.08, 24.48], [-2.46, 1.44, 25.9], [-4.43, 2.96, 27.43], [-4.74, 5.47, 6.56], [-7.1, -1.36, 7.18], [-7.1, 4.1, 9.15], [-4.73, 5.47, 11.01], [-7.1, -1.37, 12.0], [-4.73, 5.47, 13.97], [-7.1, -1.37, 14.96], [-7.1, 4.1, 16.81], [-4.73, 5.47, 18.66], [-7.1, -1.37, 19.65], [-4.73, 5.47, 21.62], [-7.11, -1.41, 22.68], [-7.16, 3.99, 24.67], [-4.59, 5.64, 26.32], [-7.14, -1.54, 27.33], [-9.47, -2.73, 6.56], [-11.83, -1.36, 7.18], [-11.83, 4.1, 9.15], [-9.47, -2.73, 11.01], [-11.84, -1.37, 12.0], [-9.47, -2.73, 13.97], [-11.84, -1.37, 14.96], [0.0, 0.0, 16.81], [-9.47, -2.73, 18.66], [-11.84, -1.37, 19.65], [-9.47, -2.73, 21.62], [-11.8, -1.37, 22.61], [-11.8, 4.06, 24.4], [-9.61, -3.01, 26.75], [-0.17, 2.6, 26.86], [-0.0, 5.47, 6.56], [-2.37, 6.84, 7.18], [-2.36, 4.1, 9.15], [-11.84, 1.37, 11.01], [-2.37, 6.83, 12.0], [-11.84, 1.37, 13.97], [-2.37, 6.83, 14.96], [-2.37, 4.1, 16.81], [-11.84, 1.37, 18.66], [-2.37, 6.83, 19.65], [-11.84, 1.37, 21.62], [-2.39, 6.85, 22.58], [-2.43, 4.13, 24.28], [-0.18, 5.32, 26.15], [-2.09, 7.19, 27.15], [-10.85, 0.23, 47.19], [-0.21, 3.05, 46.63], [-9.21, -0.16, 46.56], [-9.3, 1.75, 46.12], [-9.45, -0.38, 44.73], [-10.64, -1.66, 44.2], [-9.63, 1.43, 44.23], [-7.87, 1.16, 43.65], [-10.02, 1.06, 42.38], [-11.2, -0.22, 41.82], [-8.24, 0.81, 41.82], [-0.54, 2.61, 41.27], [-8.58, 0.51, 39.98], [-9.75, -0.77, 39.43], [-0.88, 2.31, 39.43], [-10.93, -2.04, 38.88], [-9.11, 2.01, 37.58], [-10.28, 0.73, 37.03], [-11.27, -2.34, 37.03], [-11.46, -0.54, 36.48], [-11.61, -2.64, 35.19], [-8.83, 0.19, 34.64], [-11.8, -0.84, 34.64], [-10.02, -1.1, 34.06], [-0.35, 2.89, 32.8], [-9.4, 1.61, 32.26], [-10.42, -1.49, 32.22], [-10.6, 0.33, 31.71], [-10.83, -1.85, 30.35], [-0.17, 0.97, 29.63], [-10.86, 0.06, 29.9], [-9.24, -0.32, 29.26], [-4.94, 2.28, 47.19], [-6.13, 1.0, 46.63], [-3.29, 1.89, 46.56], [-3.39, 3.8, 46.12], [-3.54, 1.67, 44.73], [-4.72, 0.39, 44.2], [-3.72, 3.48, 44.23], [-1.95, 3.21, 43.65], [-4.1, 3.11, 42.38], [-5.28, 1.83, 41.82], [-2.32, 2.86, 41.82], [-6.45, 0.56, 41.27], [-2.66, 2.56, 39.98], [-3.83, 1.28, 39.43], [-6.79, 0.26, 39.43], [-5.01, 0.01, 38.88], [-3.19, 4.06, 37.58], [-4.36, 2.78, 37.03], [-5.35, -0.29, 37.03], [-5.54, 1.51, 36.48], [-5.69, -0.59, 35.19], [-2.92, 2.24, 34.64], [-5.88, 1.21, 34.64], [-4.1, 0.95, 34.08], [-6.27, 0.84, 32.82], [-3.48, 3.64, 32.31], [-4.49, 0.58, 32.27], [-4.67, 2.39, 31.75], [-4.87, 0.24, 30.43], [-6.05, -1.07, 29.91], [-5.04, 2.08, 29.98], [-3.39, 1.76, 29.24], [-0.99, 6.38, 47.19], [-2.18, 5.1, 46.63], [-11.18, 1.89, 46.56], [-11.28, 3.8, 46.12], [-11.43, 1.67, 44.73], [-0.77, 4.49, 44.2], [-11.61, 3.48, 44.23], [-9.84, 3.21, 43.65], [-0.15, 7.21, 42.38], [-1.33, 5.93, 41.82], [-10.21, 2.86, 41.82], [-2.51, 4.66, 41.27], [-10.55, 2.56, 39.98], [-11.72, 1.28, 39.43], [-2.85, 4.36, 39.43], [-1.06, 4.11, 38.88], [-11.08, 4.06, 37.58], [-0.42, 6.88, 37.03], [-1.4, 3.81, 37.03], [-1.59, 5.61, 36.48], [-1.74, 3.51, 35.19], [-10.81, 2.24, 34.64], [-1.93, 5.31, 34.64], [-0.15, 5.05, 34.07], [-2.31, 4.94, 32.8], [-11.39, 3.66, 32.26], [-0.55, 4.67, 32.23], [-0.74, 6.48, 31.66], [-0.89, 4.33, 30.3], [-2.09, 2.99, 29.76], [-1.04, 6.17, 29.86], [-11.1, 1.8, 29.31], [-6.91, 4.33, 47.19], [-8.1, 3.05, 46.63], [-5.27, 3.94, 46.56], [-5.36, 5.85, 46.12], [-5.51, 3.72, 44.73], [-6.69, 2.44, 44.2], [-5.69, 5.53, 44.23], [-3.92, 5.26, 43.65], [-6.07, 5.16, 42.38], [-7.25, 3.88, 41.82], [-4.29, 4.91, 41.82], [-8.43, 2.61, 41.27], [-4.63, 4.61, 39.98], [-5.81, 3.33, 39.43], [-8.77, 2.31, 39.43], [-6.98, 2.06, 38.88], [-5.16, 6.11, 37.58], [-6.33, 4.83, 37.03], [-7.32, 1.76, 37.03], [-7.51, 3.56, 36.48], [-7.66, 1.46, 35.19], [-4.89, 4.29, 34.64], [-7.85, 3.26, 34.64], [-6.07, 3.0, 34.08], [-8.24, 2.91, 32.82], [-5.48, 5.74, 32.3], [-6.48, 2.63, 32.26], [-6.61, 4.45, 31.7], [-6.84, 2.29, 30.45], [-7.98, 1.0, 29.67], [-6.88, 4.15, 29.88], [-5.27, 3.69, 29.17], [-2.96, 0.23, 47.19], [-4.16, -1.05, 46.63], [-1.32, -0.16, 46.56], [-1.41, 1.75, 46.12], [-1.56, -0.38, 44.73], [-2.75, 6.54, 44.2], [-1.74, 1.43, 44.23], [0.02, 1.16, 43.65], [-2.13, 1.06, 42.38], [-3.31, -0.22, 41.82], [-0.35, 0.81, 41.82], [-4.48, -1.49, 41.27], [-0.69, 0.51, 39.98], [-1.86, 7.43, 39.43], [-4.82, 6.41, 39.43], [-3.04, 6.16, 38.88], [-1.22, 2.01, 37.58], [-2.39, 0.73, 37.03], [-3.38, 5.86, 37.03], [-3.57, -0.54, 36.48], [-3.72, 5.56, 35.19], [-0.94, 0.19, 34.64], [-3.9, -0.84, 34.64], [-2.12, 7.1, 34.06], [-4.28, -1.2, 32.82], [-1.52, 1.61, 32.24], [-2.54, 6.71, 32.21], [-2.69, 0.33, 31.68], [-2.91, 6.36, 30.36], [-3.98, 5.67, 28.84], [-3.05, 0.05, 29.89], [-1.42, -0.38, 29.07], [-8.88, -1.82, 47.19], [-10.07, -3.1, 46.63], [-7.24, -2.21, 46.56], [-7.33, -0.3, 46.12], [-7.48, -2.43, 44.73], [-8.66, 4.49, 44.2], [-7.66, -0.62, 44.23], [-5.89, -0.89, 43.65], [-8.04, -0.99, 42.38], [-9.22, -2.27, 41.82], [-6.27, -1.24, 41.82], [-10.4, -3.54, 41.27], [-6.61, -1.54, 39.98], [-7.78, 5.38, 39.43], [-10.74, 4.36, 39.43], [-8.96, 4.11, 38.88], [-7.13, -0.04, 37.58], [-8.31, -1.32, 37.03], [-9.29, 3.81, 37.03], [-9.48, -2.59, 36.48], [-9.63, 3.51, 35.19], [-6.86, -1.86, 34.64], [-9.82, -2.89, 34.64], [-8.04, 5.06, 34.07], [-10.21, -3.26, 32.8], [-7.46, -0.42, 32.22], [-8.41, 4.71, 32.23], [-8.64, -1.71, 31.65], [-8.73, 4.35, 30.38], [-9.97, 3.05, 30.04], [-8.99, -2.05, 29.78], [-7.21, -2.33, 29.22]], "largest_force_eV_per_A": 0.041}, "notes_on_the_results": {"warnings": ["The crystals have begun to react or mix, and the values include that. These atoms have lost at least half of their shortest bonds to their own crystal, and are bonded to the other: 1 Cu of CuAlO₂ (from O to Bi).", "The comparison with measurements had no search of the whole zone, and took every spin–orbit shift from r²SCAN, so it doesn't test how the edges of CaMg₂Bi₂ are found here."]}, "run_times": ["structure search with the learned potential PET-MAD and D3 (267 atoms): 991 s on 16 vCPUs (AMD EPYC).", "r²SCAN+rVV10 potentials and edges of a bulk crystal in our DFT code, 2 runs (4 to 5 atoms): 5 s each on 16 vCPUs (AMD EPYC).", "HSE06 band edges of a bulk crystal in our DFT code, 2 runs (4 to 5 atoms): 6 to 15 s each on 16 vCPUs (AMD EPYC).", "r²SCAN+rVV10 relaxation of a slab in our DFT code, 3 runs (75 to 267 atoms): 57 to 1,492 s each on 16 vCPUs (Intel Xeon).", "r²SCAN+rVV10 single point of a slab in our DFT code, 3 runs (75 to 267 atoms): 73 to 742 s each on 16 vCPUs (Intel Xeon).", "HSE06 band edges of CaMg₂Bi₂, at listed points and over the zone, in our DFT code (5 atoms): 13 s on 16 vCPUs (AMD EPYC).", "HSE06 band edges of CaMg₂Bi₂ over the zone, without and with spin–orbit coupling, each started from r²SCAN, in our DFT code (5 atoms): 109 s on 16 vCPUs (Intel Xeon).", "HSE06 band edges of CuAlO₂, at listed points and over the zone, in our DFT code (4 atoms): 10 s on 16 vCPUs (Intel Xeon)."]}